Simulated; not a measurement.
{"material": "Pm-3m SrTl(100) on P6₃mc AlN(10-10)", "family": "metals on semiconductors and insulators", "design": {"substrate": "AlN", "film": "SrTl", "fit": 1}, "method": "One abrupt interface between two stoichiometric slabs in vacuum, at 0 K, with the film strained to the substrate. Indices are on the axes of each space group's standard setting. Each crystal was relaxed beforehand in r²SCAN+rVV10 in VASP. The learned potential PET-MAD ranked its faces and endings, and with D3 chose the arrangement, and but for magnetic metals and some other magnets set the film's thinning and inner displacements and each slab's far face, which DFT holds as they are. r²SCAN+rVV10 in our DFT code (PAW, 480 eV, dipole correction) relaxed up to 6 Å on each side of the interface, and the same atoms of each slab alone, for up to three pairs of endings. The values are those of the pair with the highest work of separation less the cost of its two cuts, which is the potential's less what the bare slabs gain in DFT. Band edges are those of the unstrained bulk crystals in HSE06, plus any spin–orbit shift from r²SCAN in VASP, lined up by the atoms' potentials in each slab's middle, and followed to the interface along any field there.", "check_against_measurements": {"summary": "The barriers were compared with published measurements on 249 pairs, whatever face was measured and with a pair's two barriers related by its measured gap, and were 0.45 eV off for electrons and 0.53 for holes (root mean square), with the largest misses on wide gaps. Their differences between two substrates under one metal beat predicting none, though for electrons only narrowly without the gaps of over 5 eV, but those between two metals on one substrate didn't: they were 0.44 eV off against 0.38, though 70% of those measured at 0.2 eV or more had the right sign. The works were compared with those of 62 pairs, mostly from liquid drops on ceramics or glass and then raised by 28% (the median by which the solid metals' calculated surface energies exceed their liquids' measured surface tensions), and were 0.76 J/m² too high on average, most of all on nitrides, SiC and diamond, and their differences were worse than predicting none (1.04 against 0.54 J/m²). The dipole is unchecked. Where two metals' barriers were calculated to differ by 0.65 eV or more, the measured difference was typically a third of that, so a ranking of metals is the calculation's, and may not hold in real contacts. The 25 electron barriers that were calculated at 0.6 eV or less, with 1.5 eV or more for holes, were 0.5 eV too low on average. About a fifth of the library was added after this comparison: most of its magnets, ordered alloys and semimetals, every crystal of over 24 atoms, and those with Pr, Nd or a noble gas. Eleven electron barriers with those metals, seven of them Cr's, were then 0.77 eV off, or 0.43 without Cr on BN, which was 2.2 eV too low. Three more were stopped unfinished.", "properties": {"electron barrier": {"bar": "missed, with an error in a change of substrate of 0.63 eV, against a bar of 0.40 and 1.31 for predicting no change", "least_change_taken_as_resolved": "0.65 eV"}, "hole barrier": {"bar": "missed, with an error in a change of substrate of 0.80 eV, against a bar of 0.40 and 1.71 for predicting no change", "least_change_taken_as_resolved": "0.8 eV"}}, "failed": {"a barrier's change between two metals on one substrate": "an error of 0.44 eV, against a bar of 0.40 and 0.38 for predicting no change", "work of separation": "an error in a change of 1.04 J/m², against a bar of 0.45 and 0.54 for predicting no change"}}, "known_limit": "Against measurements of liquid metals on crystals with a gap, this method's works of separation did worse than predicting no change. They are those of ideal, clean faces, and can be many times the measured ones, above all on diamond, SiC and nitrides.", "warnings": ["Nothing tests how far the two crystals would react in time, or whether this interface could be grown. Other faces, endings or oxygen contents can give very different values."], "caution": "Some of these results are doubtful; see the notes after them.", "substrate": {"formula": "AlN", "space_group": "P6_3mc", "lattice_lengths_A": [3.102, 3.102, 4.972], "face": "(10-10)", "cells_in_the_ending": 1, "outer_planes_before_relaxing": "AlN, AlN at 0.9 Å, AlN at 2.7 Å", "on_the_relaxed_bare_face": "each element's outermost atom lies at a depth of 0.0 Å for N and 0.2 Å for Al", "hse06_gap_eV": 5.64, "r2scan_rvv10_gap_without_spin_orbit_coupling_eV": 4.88, "spin_orbit_coupling_included": false, "bare_ionisation_energy_eV": 6.85, "bare_electron_affinity_eV": 1.21}, "film": {"formula": "SrTl", "space_group": "Pm-3m", "lattice_lengths_A": [4.033, 4.033, 4.033], "face": "(100)", "cells_in_the_ending": 1, "outer_planes_before_relaxing": "Tl, Sr at 2.0 Å", "on_the_relaxed_bare_face": "each element's outermost atom lies at a depth of 0.0 Å for Tl and 1.2 Å for Sr", "note": "The lattice lengths are the unstrained crystal's, and the bare levels the strained film's.", "bare_work_function_eV": 4.1}, "fit": "8 cells of SrTl(100) on 8 of AlN(10-10), with [001] along [2-42-3], in 123.4 Å² and 272 atoms; the film is strained by −0.6% and −4.6% in the plane and +2.8% along its normal", "values": {"electron_barrier_eV": 2.95, "hole_barrier_eV": 2.7, "work_of_separation_J_per_m2": 1.37, "shortest_distance_across_A": 2.37, "interface_dipole_eV": -0.06}, "standard_errors": {}, "definitions": {"electron_barrier_eV": "The substrate's conduction edge less the Fermi level.", "hole_barrier_eV": "The Fermi level less the substrate's valence edge.", "work_of_separation_J_per_m2": "The energy to part the interface into two relaxed slabs, with the film still strained.", "shortest_distance_across_A": "The shortest distance between an atom of the substrate and one of the film.", "interface_dipole_eV": "How far joining raises the film's levels against the substrate's, from where a common vacuum level puts them."}, "search": ["the learned potential PET-MAD, with D3's dispersion, relaxed 32 placings of 2 pairs of endings, and has a work of separation of 1.36 J/m² for this one", "AlN ends, before relaxing and in one cell of its face, in AlN, AlN at 0.9 Å, AlN at 2.7 Å", "SrTl ends, before relaxing and in one cell of its face, in Tl, Sr at 2.0 Å"], "other_endings": ["in the same DFT with SrTl ending in Sr, Tl at 2.0 Å, which ranks 0.05 J/m² behind: electron barrier 2.27 eV, hole barrier 3.37 eV, dipole −0.50 eV and work of separation 1.35 J/m², with a bare work function of 2.98 eV for SrTl and Sr–N nearest across (its joined cell's furthest atom, of Sr, moved 2.35 Å; less sure, for a rearranged joined cell and the start of a reaction or of mixing)"], "bonding": "shortest distance across 2.37 Å (Tl–N, the film's atom first); contacts within 1.17 times their covalent radii and 0.7 Å of both atoms' shortest: Tl–N 4.1 per nm² at 2.37–2.49 Å, Sr–N 1.6 per nm² at 2.51–2.53 Å, Tl–Al 4.9 per nm² at 2.76–2.99 Å, Sr–Al 0.8 per nm² at 3.16 Å", "structure": {"cell_A": [[6.203, 4.972, 0.0], [-12.406, 9.944, 0.0], [0.0, 0.0, 43.2]], "symbols": "Al N Al N Al N Al N Al N Al N Al N Al N Al N Al N Al N Al N Al N Al N Al N Al N Al N Al N Al N Al N Al N Al N Al N Al N Al N Al N Al N Al N Al N Al N Al N Al N Al N Al N Al N Al N Al N Al N Al N Al N Al N Al N Al N Al N Al N Al N Al N Al N Al N Al N Al N Al N Al N Al N Al N Al N Al N Al N Al N Al N Al N Al N Al N Al N Al N Al N Al N Al N Al N Al N Al N Al N Al N Al N Al N Al N Al N Al N Al N Al N Al N Al N Al N Al N Al N Al N Al N Al N Al N Al N Al N Al N Al N Al N Al N Al N Al N Al N Al N Al N Al N Al N Al N Al N Al N Al N Al N Al N Al N Al N Al N Al N Sr Tl Sr Tl Sr Tl Sr Tl Sr Tl Sr Tl Sr Tl Sr Tl Sr Tl Sr Tl Sr Tl Sr Tl Sr Tl Sr Tl Sr Tl Sr Tl Sr Tl Sr Tl Sr Tl Sr Tl Sr Tl Sr Tl Sr Tl Sr Tl", "substrate_atoms": 224, "positions_from_the_learned_potential_A": [[-6.21, 14.78, 7.03], [-6.2, 13.03, 6.83], [-7.75, 12.45, 7.6], [-7.76, 10.55, 7.66], [4.65, 4.95, 9.51], [-7.76, 13.01, 9.47], [3.1, 2.49, 10.36], [-9.31, 10.53, 10.36], [-6.2, 14.91, 12.15], [-6.2, 13.01, 12.15], [-7.75, 12.42, 13.05], [-7.75, 10.52, 13.05], [4.65, 4.96, 14.84], [-7.75, 13.01, 14.84], [-9.3, 12.42, 15.74], [-9.3, 10.52, 15.74], [-6.2, 14.91, 17.53], [-6.2, 13.01, 17.53], [-7.75, 12.42, 18.42], [-7.75, 10.52, 18.42], [4.65, 4.97, 20.2], [-7.75, 13.02, 20.21], [-9.29, 12.42, 21.06], [-9.29, 10.53, 21.07], [6.18, 4.97, 22.88], [-6.22, 13.02, 22.88], [-7.75, 12.36, 23.74], [-7.75, 10.53, 23.75], [-3.1, 9.81, 7.03], [-3.1, 8.06, 6.83], [-4.65, 7.48, 7.6], [-4.65, 5.58, 7.66], [-4.65, 9.92, 9.51], [-4.65, 8.04, 9.47], [-6.2, 7.46, 10.36], [-6.2, 5.56, 10.36], [-3.1, 9.94, 12.15], [-3.1, 8.04, 12.15], [-4.65, 7.45, 13.05], [-4.65, 5.55, 13.05], [-4.65, 9.94, 14.84], [-4.65, 8.04, 14.84], [-6.2, 7.45, 15.74], [-6.2, 5.55, 15.74], [-3.1, 9.94, 17.53], [-3.1, 8.04, 17.53], [-4.65, 7.45, 18.42], [-4.65, 5.55, 18.42], [-4.64, 9.93, 20.21], [-4.64, 8.04, 20.22], [-6.18, 7.44, 21.09], [-6.21, 5.54, 21.12], [-3.08, 9.97, 22.94], [-3.08, 8.08, 22.89], [-4.61, 7.42, 23.7], [-4.66, 5.59, 23.71], [-9.31, 9.81, 7.03], [-9.31, 8.06, 6.83], [-4.65, 12.45, 7.6], [-4.65, 10.55, 7.66], [-10.86, 9.92, 9.51], [-4.65, 13.01, 9.47], [-6.2, 12.43, 10.36], [-6.2, 10.53, 10.36], [-9.3, 9.94, 12.15], [-9.3, 8.04, 12.15], [-4.65, 12.42, 13.05], [-4.65, 10.52, 13.05], [-10.86, 9.94, 14.84], [-4.65, 13.01, 14.84], [-6.2, 12.42, 15.74], [-6.2, 10.52, 15.74], [-9.3, 9.94, 17.53], [-9.3, 8.04, 17.53], [-4.65, 12.42, 18.42], [-4.65, 10.52, 18.42], [-10.86, 9.95, 20.2], [-4.65, 13.02, 20.21], [-6.21, 12.41, 21.06], [-6.19, 10.53, 21.11], [-9.28, 9.96, 22.86], [-9.3, 8.07, 22.85], [-4.64, 12.41, 23.61], [-4.64, 10.59, 23.77], [-0.0, 9.81, 7.03], [-0.0, 8.06, 6.83], [-1.55, 7.48, 7.6], [-1.55, 5.58, 7.66], [-1.55, 9.92, 9.51], [-1.55, 8.04, 9.47], [-3.1, 7.46, 10.36], [-3.1, 5.56, 10.36], [-0.0, 9.94, 12.15], [-0.0, 8.04, 12.15], [-1.55, 7.45, 13.05], [-1.55, 5.55, 13.05], [-1.55, 9.94, 14.84], [-1.55, 8.04, 14.84], [-3.1, 7.45, 15.74], [-3.1, 5.55, 15.74], [-0.0, 9.94, 17.53], [-0.0, 8.04, 17.53], [-1.55, 7.45, 18.42], [-1.55, 5.55, 18.42], [-1.55, 9.94, 20.21], [-1.54, 8.04, 20.23], [-3.09, 7.44, 21.09], [-3.11, 5.55, 21.11], [-0.03, 9.95, 22.95], [0.0, 8.04, 22.99], [-1.57, 7.4, 23.76], [-1.55, 5.56, 23.72], [-6.21, 9.81, 7.03], [-6.2, 8.06, 6.83], [-7.75, 7.48, 7.6], [-1.55, 10.55, 7.66], [-7.76, 9.92, 9.51], [-7.76, 8.04, 9.47], [-9.31, 7.46, 10.36], [-3.1, 10.53, 10.36], [-6.2, 9.94, 12.15], [-6.2, 8.04, 12.15], [-7.75, 7.45, 13.05], [-1.55, 10.52, 13.05], [-7.75, 9.94, 14.84], [-7.75, 8.04, 14.84], [-3.1, 12.42, 15.74], [-3.1, 10.52, 15.74], [-6.2, 9.94, 17.53], [-6.2, 8.04, 17.53], [-7.75, 7.45, 18.42], [-1.55, 10.52, 18.42], [-7.74, 9.94, 20.2], [-7.74, 8.04, 20.22], [-3.1, 12.41, 21.05], [-3.1, 10.53, 21.11], [-6.18, 9.96, 22.92], [-6.16, 8.07, 22.91], [-7.73, 7.45, 23.64], [-1.56, 10.59, 23.82], [3.1, 4.84, 7.03], [3.1, 3.09, 6.83], [1.55, 2.5, 7.6], [-10.86, 10.55, 7.66], [1.55, 4.95, 9.51], [1.55, 3.06, 9.47], [-0.0, 2.49, 10.36], [-0.0, 0.59, 10.36], [3.1, 4.96, 12.15], [3.1, 3.07, 12.15], [1.55, 2.48, 13.05], [-10.86, 10.52, 13.05], [1.55, 4.96, 14.84], [1.55, 3.07, 14.84], [0.0, 2.48, 15.74], [0.0, 0.58, 15.74], [3.1, 4.96, 17.53], [3.1, 3.07, 17.53], [1.55, 2.48, 18.42], [-10.86, 10.52, 18.42], [1.55, 4.97, 20.21], [1.54, 3.07, 20.23], [-0.03, 2.47, 21.08], [-0.01, 0.59, 21.09], [3.11, 4.97, 22.9], [3.12, 3.08, 22.9], [1.54, 2.4, 23.55], [-10.85, 10.53, 23.65], [-3.1, 4.84, 7.03], [-3.1, 3.09, 6.83], [1.55, 7.48, 7.6], [1.55, 5.58, 7.66], [-4.65, 4.95, 9.51], [1.55, 8.04, 9.47], [-0.0, 7.46, 10.36], [-0.0, 5.56, 10.36], [-3.1, 4.96, 12.15], [-3.1, 3.07, 12.15], [1.55, 7.45, 13.05], [1.55, 5.55, 13.05], [-4.65, 4.96, 14.84], [1.55, 8.04, 14.84], [0.0, 7.45, 15.74], [0.0, 5.55, 15.74], [-3.1, 4.96, 17.53], [-3.1, 3.07, 17.53], [1.55, 7.45, 18.42], [1.55, 5.55, 18.42], [-4.66, 4.96, 20.22], [1.54, 8.04, 20.23], [0.0, 7.44, 21.12], [0.0, 5.55, 21.11], [-3.11, 4.95, 22.92], [-3.12, 3.05, 22.92], [1.56, 7.34, 23.77], [1.56, 5.49, 23.79], [-0.0, 4.84, 7.03], [-0.0, 3.09, 6.83], [-1.55, 2.5, 7.6], [4.65, 5.58, 7.66], [-1.55, 4.95, 9.51], [-1.55, 3.06, 9.47], [-3.1, 2.49, 10.36], [3.1, 5.56, 10.36], [-0.0, 4.96, 12.15], [-0.0, 3.07, 12.15], [-1.55, 2.48, 13.05], [4.65, 5.55, 13.05], [-1.55, 4.96, 14.84], [-1.55, 3.07, 14.84], [3.1, 7.45, 15.74], [3.1, 5.55, 15.74], [-0.0, 4.96, 17.53], [-0.0, 3.07, 17.53], [-1.55, 2.48, 18.42], [4.65, 5.55, 18.42], [-1.55, 4.97, 20.21], [-1.56, 3.08, 20.21], [3.1, 7.44, 21.09], [3.11, 5.55, 21.11], [0.01, 4.96, 22.92], [-0.05, 3.06, 22.92], [-1.59, 2.4, 23.78], [4.66, 5.52, 23.8], [-3.18, 5.19, 36.37], [-2.79, 8.0, 34.45], [-3.18, 5.2, 32.27], [-2.73, 8.59, 29.77], [-3.15, 5.24, 28.74], [-2.93, 7.67, 26.37], [-0.08, 7.68, 36.37], [-5.89, 5.51, 34.45], [-0.08, 7.69, 32.27], [-6.22, 5.56, 30.09], [-0.05, 7.7, 27.96], [-5.0, 5.4, 26.04], [-5.5, 8.3, 36.37], [-5.12, 11.1, 34.45], [-5.5, 8.31, 32.27], [-4.94, 10.97, 30.12], [-5.65, 8.28, 28.03], [-5.57, 11.08, 26.07], [-2.4, 10.79, 36.37], [-8.22, 8.62, 34.45], [-2.4, 10.79, 32.27], [-8.18, 8.35, 30.18], [-2.22, 10.71, 26.23], [-8.12, 9.17, 25.87], [-7.83, 11.41, 36.37], [4.96, 4.27, 34.45], [-7.83, 11.41, 32.27], [4.76, 4.43, 30.06], [-7.99, 11.59, 28.21], [-7.01, 14.25, 25.97], [-10.93, 8.92, 36.37], [1.86, 1.78, 34.45], [-10.93, 8.93, 32.27], [1.82, 2.0, 30.24], [-10.83, 8.75, 28.24], [-10.6, 11.13, 26.03], [2.25, 4.57, 36.37], [2.64, 7.38, 34.45], [2.25, 4.58, 32.27], [2.62, 6.87, 29.83], [2.11, 4.72, 26.09], [-3.4, 2.83, 26.35], [-0.85, 2.09, 36.37], [-0.46, 4.89, 34.45], [-0.85, 2.09, 32.27], [-0.08, 4.85, 30.05], [-0.69, 2.15, 28.0], [-1.31, 5.02, 26.02]], "relaxed_positions_A": [[-6.21, 14.78, 7.03], [-6.2, 13.03, 6.83], [-7.75, 12.45, 7.6], [-7.76, 10.55, 7.66], [4.65, 4.95, 9.51], [-7.76, 13.01, 9.47], [3.1, 2.49, 10.36], [-9.31, 10.53, 10.36], [-6.2, 14.91, 12.15], [-6.2, 13.01, 12.15], [-7.75, 12.42, 13.05], [-7.75, 10.52, 13.05], [4.65, 4.96, 14.84], [-7.75, 13.01, 14.84], [-9.3, 12.42, 15.74], [-9.3, 10.52, 15.74], [-6.2, 14.91, 17.53], [-6.2, 13.01, 17.53], [-7.75, 12.42, 18.42], [-7.75, 10.52, 18.42], [4.64, 4.97, 20.21], [-7.76, 13.02, 20.2], [-9.3, 12.42, 21.08], [-9.3, 10.53, 21.07], [6.17, 4.98, 22.9], [-6.23, 13.03, 22.89], [-7.77, 12.37, 23.78], [-7.77, 10.53, 23.73], [-3.1, 9.81, 7.03], [-3.1, 8.06, 6.83], [-4.65, 7.48, 7.6], [-4.65, 5.58, 7.66], [-4.65, 9.92, 9.51], [-4.65, 8.04, 9.47], [-6.2, 7.46, 10.36], [-6.2, 5.56, 10.36], [-3.1, 9.94, 12.15], [-3.1, 8.04, 12.15], [-4.65, 7.45, 13.05], [-4.65, 5.55, 13.05], [-4.65, 9.94, 14.84], [-4.65, 8.04, 14.84], [-6.2, 7.45, 15.74], [-6.2, 5.55, 15.74], [-3.1, 9.94, 17.53], [-3.1, 8.04, 17.53], [-4.65, 7.45, 18.42], [-4.65, 5.55, 18.42], [-4.65, 9.94, 20.22], [-4.65, 8.04, 20.21], [-6.19, 7.44, 21.1], [-6.21, 5.54, 21.13], [-3.09, 9.99, 22.95], [-3.09, 8.09, 22.89], [-4.62, 7.45, 23.72], [-4.66, 5.62, 23.72], [-9.31, 9.81, 7.03], [-9.31, 8.06, 6.83], [-4.65, 12.45, 7.6], [-4.65, 10.55, 7.66], [-10.86, 9.92, 9.51], [-4.65, 13.01, 9.47], [-6.2, 12.43, 10.36], [-6.2, 10.53, 10.36], [-9.3, 9.94, 12.15], [-9.3, 8.04, 12.15], [-4.65, 12.42, 13.05], [-4.65, 10.52, 13.05], [-10.86, 9.94, 14.84], [-4.65, 13.01, 14.84], [-6.2, 12.42, 15.74], [-6.2, 10.52, 15.74], [-9.3, 9.94, 17.53], [-9.3, 8.04, 17.53], [-4.65, 12.42, 18.42], [-4.65, 10.52, 18.42], [-10.86, 9.94, 20.21], [-4.66, 13.02, 20.21], [-6.21, 12.42, 21.09], [-6.2, 10.53, 21.09], [-9.3, 9.96, 22.87], [-9.31, 8.08, 22.86], [-4.66, 12.43, 23.67], [-4.66, 10.61, 23.73], [-0.0, 9.81, 7.03], [-0.0, 8.06, 6.83], [-1.55, 7.48, 7.6], [-1.55, 5.58, 7.66], [-1.55, 9.92, 9.51], [-1.55, 8.04, 9.47], [-3.1, 7.46, 10.36], [-3.1, 5.56, 10.36], [0.0, 9.94, 12.15], [0.0, 8.04, 12.15], [-1.55, 7.45, 13.05], [-1.55, 5.55, 13.05], [-1.55, 9.94, 14.84], [-1.55, 8.04, 14.84], [-3.1, 7.45, 15.74], [-3.1, 5.55, 15.74], [0.0, 9.94, 17.53], [0.0, 8.04, 17.53], [-1.55, 7.45, 18.42], [-1.55, 5.55, 18.42], [-1.55, 9.94, 20.22], [-1.54, 8.04, 20.22], [-3.1, 7.45, 21.11], [-3.11, 5.55, 21.12], [-0.03, 9.96, 22.98], [0.0, 8.05, 22.99], [-1.58, 7.44, 23.8], [-1.56, 5.59, 23.74], [-6.21, 9.81, 7.03], [-6.2, 8.06, 6.83], [-7.75, 7.48, 7.6], [-1.55, 10.55, 7.66], [-7.76, 9.92, 9.51], [-7.76, 8.04, 9.47], [-9.31, 7.46, 10.36], [-3.1, 10.53, 10.36], [-6.2, 9.94, 12.15], [-6.2, 8.04, 12.15], [-7.75, 7.45, 13.05], [-1.55, 10.52, 13.05], [-7.75, 9.94, 14.84], [-7.75, 8.04, 14.84], [-3.1, 12.42, 15.74], [-3.1, 10.52, 15.74], [-6.2, 9.94, 17.53], [-6.2, 8.04, 17.53], [-7.75, 7.45, 18.42], [-1.55, 10.52, 18.42], [-7.75, 9.94, 20.21], [-7.75, 8.04, 20.21], [-3.1, 12.41, 21.07], [-3.1, 10.53, 21.11], [-6.2, 9.97, 22.91], [-6.17, 8.09, 22.9], [-7.75, 7.47, 23.68], [-1.56, 10.61, 23.82], [3.1, 4.84, 7.03], [3.1, 3.09, 6.83], [1.55, 2.5, 7.6], [-10.86, 10.55, 7.66], [1.55, 4.95, 9.51], [1.55, 3.06, 9.47], [-0.0, 2.49, 10.36], [-0.0, 0.59, 10.36], [3.1, 4.96, 12.15], [3.1, 3.07, 12.15], [1.55, 2.48, 13.05], [-10.86, 10.52, 13.05], [1.55, 4.96, 14.84], [1.55, 3.07, 14.84], [0.0, 2.48, 15.74], [0.0, 0.58, 15.74], [3.1, 4.96, 17.53], [3.1, 3.07, 17.53], [1.55, 2.48, 18.42], [-10.86, 10.52, 18.42], [1.54, 4.97, 20.22], [1.54, 3.07, 20.22], [-0.03, 2.47, 21.1], [-0.02, 0.58, 21.09], [3.1, 4.97, 22.9], [3.11, 3.07, 22.9], [1.52, 2.42, 23.61], [-10.86, 10.54, 23.63], [-3.1, 4.84, 7.03], [-3.1, 3.09, 6.83], [1.55, 7.48, 7.6], [1.55, 5.58, 7.66], [-4.65, 4.95, 9.51], [1.55, 8.04, 9.47], [-0.0, 7.46, 10.36], [-0.0, 5.56, 10.36], [-3.1, 4.96, 12.15], [-3.1, 3.07, 12.15], [1.55, 7.45, 13.05], [1.55, 5.55, 13.05], [-4.65, 4.96, 14.84], [1.55, 8.04, 14.84], [0.0, 7.45, 15.74], [0.0, 5.55, 15.74], [-3.1, 4.96, 17.53], [-3.1, 3.07, 17.53], [1.55, 7.45, 18.42], [1.55, 5.55, 18.42], [-4.66, 4.96, 20.23], [1.54, 8.04, 20.23], [-0.0, 7.45, 21.15], [-0.01, 5.55, 21.11], [-3.11, 4.96, 22.94], [-3.12, 3.06, 22.92], [1.56, 7.33, 23.81], [1.55, 5.49, 23.77], [-0.0, 4.84, 7.03], [-0.0, 3.09, 6.83], [-1.55, 2.5, 7.6], [4.65, 5.58, 7.66], [-1.55, 4.95, 9.51], [-1.55, 3.06, 9.47], [-3.1, 2.49, 10.36], [3.1, 5.56, 10.36], [0.0, 4.96, 12.15], [0.0, 3.07, 12.15], [-1.55, 2.48, 13.05], [4.65, 5.55, 13.05], [-1.55, 4.96, 14.84], [-1.55, 3.07, 14.84], [3.1, 7.45, 15.74], [3.1, 5.55, 15.74], [0.0, 4.96, 17.53], [0.0, 3.07, 17.53], [-1.55, 2.48, 18.42], [4.65, 5.55, 18.42], [-1.56, 4.97, 20.22], [-1.57, 3.07, 20.21], [3.09, 7.45, 21.11], [3.1, 5.55, 21.1], [-0.01, 4.97, 22.93], [-0.07, 3.06, 22.92], [-1.6, 2.4, 23.82], [4.64, 5.53, 23.79], [-3.12, 5.19, 36.36], [-2.73, 7.99, 34.44], [-3.12, 5.2, 32.27], [-2.69, 8.44, 29.89], [-3.12, 5.24, 28.75], [-2.89, 7.74, 26.37], [-0.02, 7.68, 36.36], [-5.84, 5.51, 34.44], [-0.02, 7.68, 32.27], [-6.2, 5.52, 30.03], [-0.0, 7.66, 27.95], [-4.85, 5.41, 26.08], [-5.45, 8.3, 36.36], [-5.06, 11.1, 34.44], [-5.45, 8.3, 32.27], [-5.01, 10.99, 30.19], [-5.58, 8.28, 28.14], [-5.26, 10.86, 26.14], [-2.35, 10.78, 36.36], [-8.16, 8.61, 34.44], [-2.35, 10.79, 32.27], [-8.12, 8.52, 30.24], [-1.96, 10.73, 26.31], [-7.93, 9.26, 25.86], [-7.78, 11.4, 36.36], [5.02, 4.26, 34.44], [-7.77, 11.41, 32.27], [4.95, 4.41, 30.07], [-7.96, 11.66, 28.16], [-6.98, 14.18, 25.98], [-10.88, 8.92, 36.36], [1.92, 1.78, 34.44], [-10.88, 8.92, 32.27], [1.86, 1.88, 30.22], [-10.67, 8.64, 28.19], [-10.57, 11.03, 26.01], [2.3, 4.57, 36.36], [2.69, 7.37, 34.44], [2.31, 4.57, 32.27], [2.69, 6.97, 29.9], [2.11, 4.72, 26.09], [-3.38, 2.8, 26.34], [-0.8, 2.08, 36.36], [-0.41, 4.89, 34.44], [-0.8, 2.09, 32.27], [-0.07, 4.84, 30.06], [-0.65, 2.13, 28.0], [-1.3, 4.97, 26.02]], "largest_force_eV_per_A": 0.073}, "notes_on_the_results": {"warnings": ["The joined cell has rearranged, moving an atom of Sr in SrTl by 2.0 Å, and another search could end elsewhere.", "The crystals have begun to react or mix, and the values include that. These atoms have lost at least half of their shortest bonds to their own crystal, and are bonded to the other: 1 Sr of SrTl (from Tl to N).", "In the joined cell, through much of the slab of SrTl, some distances between neighbours have changed by about 0.4 Å beyond any strain, so it may no longer have the structure that is named."]}, "run_times": ["structure search with the learned potential PET-MAD and D3 (272 atoms): 769 s on 16 vCPUs (AMD EPYC).", "r²SCAN+rVV10 potentials and edges of a bulk crystal in our DFT code (4 atoms): 4 s on 16 vCPUs (AMD EPYC).", "HSE06 band edges of a bulk crystal in our DFT code (4 atoms): 8 s on 16 vCPUs (Intel Xeon).", "r²SCAN+rVV10 relaxation of a slab in our DFT code, 2 runs (224 to 272 atoms): 119 to 1,263 s each on 16 vCPUs (AMD EPYC).", "r²SCAN+rVV10 single point of a slab in our DFT code, 2 runs (224 to 272 atoms): 112 to 315 s each on 16 vCPUs (AMD EPYC).", "r²SCAN+rVV10 relaxation of a slab in our DFT code, 3 runs (48 to 272 atoms): 120 to 4,405 s each on 16 vCPUs (AMD EPYC).", "r²SCAN+rVV10 single point of a slab in our DFT code, 3 runs (48 to 272 atoms): 74 to 2,060 s each on 16 vCPUs (AMD EPYC, Intel Xeon)."]}